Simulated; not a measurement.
{"formula": "As2Te2O9", "space_group": "Cc", "property": "elastic stiffness", "method": {"name": "r²SCAN, from the stresses under strains of about 1% with the atoms relaxed, at 0 K", "program": "dft", "known_error": "In our tests of r²SCAN on semiconductors and insulators without moments, the bulk modulus was typically 6% from the measured one (167 crystals), and the shear modulus 4%, mostly too high (57)."}, "notes": ["The constants are the independent ones, in Voigt's notation, with x along a and y in the plane of a and b.", "The first three moduli are a polycrystal's, as Hill's means of Reuss's and Voigt's bounds, and they give the sound speeds and the Debye temperature. The hydrostatic bulk modulus is a single crystal's, in the limit of zero pressure. The minimum conductivity is Cahill's estimate of what vibrations alone would carry in the same solid fully disordered, at high temperature, and isn't the crystal's.", "An elastically stable crystal can still have unstable vibrations.", "The values leave out spin–orbit coupling.", "The remaining notes are on the crystal's structure and ground state.", "The gap in r²SCAN is typically 20 to 30% too narrow, by our tests."], "values": {"bulk_modulus_GPa": 51.9, "shear_modulus_GPa": 32.4, "young_modulus_GPa": 80.5, "poisson_ratio": 0.24, "elastically_stable": true, "elastic_constants_GPa": {"C11": 131, "C12": 43.5, "C13": 24.9, "C22": 91.2, "C23": 35.0, "C33": 64.3, "C44": 36.3, "C55": 36.6, "C66": 35.9, "C15": -16.0, "C25": -3.5, "C35": -2.9, "C46": 5.9}, "density_g_per_cm3": 4.87, "hydrostatic_bulk_modulus_GPa": 48.9, "bulk_modulus_bounds_GPa": [48.9, 54.8], "shear_modulus_bounds_GPa": [30.8, 34.0], "universal_anisotropy_index": 0.63, "bulk_over_shear_modulus": 1.6, "young_moduli_along_x_y_z_GPa": [104, 64.7, 50.3], "linear_compressibilities_along_x_y_z_per_TPa": [4.29, 4.62, 11.5], "longitudinal_sound_speed_km_per_s": 4.42, "transverse_sound_speed_km_per_s": 2.58, "mean_sound_speed_km_per_s": 2.86, "debye_temperature_K": 350, "minimum_lattice_thermal_conductivity_W_per_m_K": 0.9}, "structure": {"cell": {"a": 5.562, "b": 14.016, "c": 9.927, "beta": 104.42}, "sites": [["As", "4a", 0, 0.0935, 0], ["As", "4a", 0.0626, 0.1878, 0.586], ["Te", "4a", 0.0276, 0.4645, 0.0559], ["Te", "4a", 0.2635, 0.2079, 0.2923], ["O", "4a", 0.0128, 0.1951, 0.4107], ["O", "4a", 0.0156, 0.2067, 0.9474], ["O", "4a", 0.0345, 0.294, 0.6602], ["O", "4a", 0.0881, 0.0924, 0.1769], ["O", "4a", 0.1932, 0.02, 0.9412], ["O", "4a", 0.2073, 0.4481, 0.4397], ["O", "4a", 0.3555, 0.1456, 0.6459], ["O", "4a", 0.3607, 0.3893, 0.1312], ["O", "4a", 0.483, 0.1121, 0.391]], "relaxed_in": "r²SCAN", "starting_structure": "a guess, made by putting other elements into another crystal's structure, and relaxing or resizing it with learned potentials"}, "ground_state": {"method": "r²SCAN", "program": "dft", "energy_above_hull_meV_per_atom": 9, "magnetic_order": "none"}, "run_times": {"this_property": ["r²SCAN relaxation in a fixed cell for the elastic constants, 9 runs (26 atoms, 48 k-points): from 24 s (4 steps) to 64 s (8 steps) on 16 vCPUs (AMD EPYC), summing to 7.5 min."]}}